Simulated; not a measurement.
{"material": "F-43m ErAuSn(100) on Fm-3m RbBr(100)", "family": "junctions of semiconductors and insulators", "design": {"substrate": "RbBr", "film": "ErAuSn", "fit": 1}, "method": "One abrupt interface between two stoichiometric slabs in vacuum, at 0 K, with the film strained to the substrate. Indices are on the axes of each space group's standard setting. Each crystal was relaxed beforehand in r²SCAN+rVV10 in VASP. The learned potential PET-MAD ranked its faces and endings, and with D3 chose the arrangement, and but for magnetic metals and some other magnets set the film's thinning and inner displacements and each slab's far face, which DFT holds as they are. r²SCAN+rVV10 in our DFT code (PAW, 480 eV, dipole correction) relaxed up to 6 Å on each side of the interface, and the same atoms of each slab alone, for up to three pairs of endings. The values are those of the pair with the highest work of separation less the cost of its two cuts, which is the potential's less what the bare slabs gain in DFT. Band edges are those of the unstrained bulk crystals in HSE06, plus any spin–orbit shift from r²SCAN in VASP, lined up by the atoms' potentials in each slab's middle, and followed to the interface along any field there.", "check_against_measurements": {"summary": "The valence offsets were compared with published measurements on 103 pairs, whatever face was measured, and the conduction offsets on 40, many of them derived from measured gaps. They were 0.91 and 0.93 eV off (root mean square). Half of the valence offsets were within 0.38 eV, but 19 missed by over 1 eV, and the worst by 3.9 eV. Sorted afterwards, those with a face that is said to be made neutral by a partly filled plane, or with a warning of a field, did no better than predicting no change, and those with a gap of over 6 eV were about 1.2 eV off. The work and the dipole are unchecked. About a fifth of the library was added after this comparison: most of its magnets, ordered alloys and semimetals, every crystal of over 24 atoms, and those with Pr, Nd or a noble gas.", "properties": {"valence offset": {"bar": "missed, with a mean error in a change of 0.92 eV, against a bar of 0.35 and 1.76 for predicting no change", "least_change_taken_as_resolved": "0.95 eV"}, "conduction offset": {"bar": "missed, with a mean error in a change of 0.70 eV, against a bar of 0.35 and 1.42 for predicting no change", "least_change_taken_as_resolved": "0.95 eV"}}}, "known_limit": "Where our DFT code holds a lanthanide's 4f shell in the core, it uses pslibrary's PAW files with an added f projector. That projector was set by agreement with VASP, so a repeat in VASP isn't wholly independent. Our DFT code often warns that a k-mesh, which is shifted off Γ, lacks the crystal's symmetry. For 107 bulk crystals with that warning, the HSE06 gaps were within 0.1 eV of VASP's. Its effect on the slabs is untested.", "warnings": ["The 4f electrons of Er are held in the core, as for a trivalent atom, by pslibrary's PAW files with an added f projector that was set by agreement with VASP.", "Nothing tests how far the two crystals would react in time, or whether this interface could be grown. Other faces, endings or oxygen contents can give very different values."], "caution": "Some of these results are doubtful; see the notes after them.", "substrate": {"formula": "RbBr", "space_group": "Fm-3m", "lattice_lengths_A": [6.857, 6.857, 6.857], "face": "(100)", "cells_in_the_ending": 1, "outer_planes_before_relaxing": "RbBr, RbBr at 3.4 Å", "on_the_relaxed_bare_face": "each element's outermost atom lies at a depth of 0.0 Å for Br and 0.0 Å for Rb", "hse06_gap_eV": 5.36, "r2scan_rvv10_gap_without_spin_orbit_coupling_eV": 4.85, "spin_orbit_coupling_included": true, "bare_ionisation_energy_eV": 6.38, "bare_electron_affinity_eV": 1.02}, "film": {"formula": "ErAuSn", "space_group": "F-43m", "lattice_lengths_A": [6.618, 6.618, 6.618], "face": "(100)", "cells_in_the_ending": 2, "outer_planes_before_relaxing": "Au, Er₂Sn₂ at 1.7 Å", "on_the_relaxed_bare_face": "each element's outermost atom lies at a depth of 0.0 Å for Au, 0.8 Å for Sn and 1.0 Å for Er", "note": "The lattice lengths are the unstrained crystal's, and the bare levels the strained film's.", "hse06_gap_eV": 0.03, "r2scan_rvv10_gap_without_spin_orbit_coupling_eV": 0.1, "spin_orbit_coupling_included": true, "bare_ionisation_energy_eV": 3.95, "bare_electron_affinity_eV": 3.92}, "fit": "2 cells of ErAuSn(100) on 2 of RbBr(100), with [001] along [001], in 47.0 Å² and 66 atoms; the film is strained by +3.6% and +3.6% in the plane and −3.0% along its normal", "values": {"valence_offset_eV": 4.87, "conduction_offset_eV": -0.46, "work_of_separation_J_per_m2": 0.62, "shortest_distance_across_A": 3.13, "interface_dipole_eV": 2.44, "alignment": "straddling (type I), with the lower conduction edge in ErAuSn and the higher valence edge in ErAuSn"}, "standard_errors": {}, "definitions": {"valence_offset_eV": "The film's valence edge less the substrate's.", "conduction_offset_eV": "The film's conduction edge less the substrate's.", "work_of_separation_J_per_m2": "The energy to part the interface into two relaxed slabs, with the film still strained.", "shortest_distance_across_A": "The shortest distance between an atom of the substrate and one of the film.", "interface_dipole_eV": "How far joining raises the film's levels against the substrate's, from where a common vacuum level puts them."}, "search": ["the learned potential PET-MAD, with D3's dispersion, relaxed 32 placings, and has a work of separation of 0.69 J/m² for this one", "RbBr ends, before relaxing and in one cell of its face, in RbBr, RbBr at 3.4 Å", "ErAuSn(100) is made neutral by a partly filled outer plane, and ends, before relaxing and in 2 cells of its face, in Au, Er₂Sn₂ at 1.7 Å", "the potential has no spin, and was given Y in place of Er"], "other_endings": [], "bonding": "shortest distance across 3.13 Å (Er–Br, the film's atom first); contacts within 1.17 times their covalent radii and 0.7 Å of both atoms' shortest: Er–Br 4.3 per nm² at 3.13 Å, Sn–Rb 4.3 per nm² at 3.50 Å, Au–Rb 4.3 per nm² at 3.54–3.55 Å", "structure": {"cell_A": [[4.848, 4.848, 0.0], [-4.848, 4.848, 0.0], [0.0, 0.0, 56.0]], "symbols": "Rb Br Rb Br Rb Br Rb Br Rb Br Rb Br Rb Br Rb Br Rb Br Rb Br Rb Br Rb Br Au Er Sn Er Sn Au Au Er Sn Er Sn Au Au Er Sn Er Sn Au Au Er Sn Er Sn Au Au Er Sn Er Sn Au Au Er Sn Er Sn Au Au Er Sn Er Sn Au", "substrate_atoms": 24, "positions_from_the_learned_potential_A": [[2.42, 2.42, 7.52], [4.85, 4.85, 7.51], [-4.84, 4.86, 10.93], [2.42, 2.42, 10.94], [2.42, 2.42, 14.37], [0.0, 0.0, 14.37], [0.0, 0.0, 17.8], [-2.42, 7.27, 17.8], [2.38, 2.43, 21.21], [-0.02, 9.68, 21.25], [-0.0, 9.56, 24.6], [2.3, 2.35, 25.03], [-2.42, 2.42, 7.52], [-0.0, 4.85, 7.51], [0.01, 4.86, 10.93], [2.42, 7.27, 10.94], [-2.42, 2.42, 14.37], [0.0, 4.85, 14.37], [0.0, 4.85, 17.8], [2.42, 7.27, 17.8], [2.42, 7.27, 21.19], [-0.02, 4.87, 21.26], [0.0, 4.81, 24.6], [-2.29, 2.34, 25.03], [-2.41, 4.75, 48.49], [2.45, 2.61, 47.49], [-0.09, 9.6, 47.63], [2.44, 6.89, 47.49], [0.13, 4.75, 47.63], [0.02, 2.32, 45.9], [0.02, 7.17, 45.9], [0.02, 4.75, 44.27], [2.44, 7.16, 44.27], [0.02, 9.6, 44.28], [-2.4, 7.18, 44.27], [-2.4, 4.75, 42.64], [2.44, 4.75, 42.64], [-2.4, 7.17, 41.03], [0.02, 9.6, 41.03], [2.44, 7.17, 41.03], [0.02, 4.75, 41.03], [0.02, 2.32, 39.43], [0.02, 7.17, 39.43], [0.02, 4.75, 37.82], [2.44, 7.17, 37.82], [0.02, 9.6, 37.82], [-2.4, 7.17, 37.82], [-2.4, 4.75, 36.22], [2.44, 4.75, 36.22], [-2.4, 7.17, 34.61], [0.02, 9.6, 34.61], [2.44, 7.17, 34.61], [0.02, 4.75, 34.61], [0.02, 2.32, 33.01], [0.02, 7.17, 33.01], [0.02, 4.74, 31.39], [2.45, 7.18, 31.35], [0.02, 9.6, 31.39], [-2.42, 7.17, 31.35], [-2.4, 4.75, 29.73], [2.44, 4.75, 29.73], [2.12, 2.33, 28.05], [-4.83, 4.86, 28.14], [-2.09, 2.33, 28.05], [0.02, 4.65, 28.14], [0.01, 7.17, 27.23]], "relaxed_positions_A": [[2.42, 2.42, 7.52], [4.85, 4.85, 7.51], [-4.84, 4.86, 10.93], [2.42, 2.42, 10.94], [2.42, 2.42, 14.37], [0.0, 0.0, 14.37], [0.0, 0.0, 17.8], [-2.42, 7.27, 17.8], [2.39, 2.4, 21.28], [-0.01, 9.65, 21.21], [0.01, 9.57, 24.6], [2.32, 2.35, 24.92], [-2.42, 2.42, 7.52], [-0.0, 4.85, 7.51], [0.01, 4.86, 10.93], [2.42, 7.27, 10.94], [-2.42, 2.42, 14.37], [0.0, 4.85, 14.37], [0.0, 4.85, 17.8], [2.42, 7.27, 17.8], [2.44, 7.25, 21.28], [-0.01, 4.85, 21.21], [0.01, 4.82, 24.6], [-2.3, 2.35, 24.92], [-2.41, 4.76, 48.38], [2.44, 2.62, 47.38], [-0.09, 9.61, 47.52], [2.44, 6.9, 47.38], [0.12, 4.76, 47.52], [0.01, 2.33, 45.8], [0.01, 7.18, 45.79], [0.02, 4.76, 44.17], [2.44, 7.17, 44.17], [0.01, 9.61, 44.17], [-2.41, 7.19, 44.17], [-2.41, 4.76, 42.53], [2.44, 4.76, 42.53], [-2.41, 7.18, 40.93], [0.01, 9.61, 40.93], [2.44, 7.18, 40.93], [0.01, 4.76, 40.93], [0.01, 2.33, 39.32], [0.01, 7.18, 39.32], [0.01, 4.76, 37.71], [2.44, 7.18, 37.71], [0.01, 9.61, 37.71], [-2.41, 7.18, 37.71], [-2.41, 4.76, 36.11], [2.44, 4.76, 36.11], [-2.41, 7.18, 34.5], [0.01, 9.61, 34.5], [2.44, 7.18, 34.5], [0.01, 4.76, 34.5], [0.01, 2.33, 32.9], [0.01, 7.18, 32.9], [0.01, 4.76, 31.31], [2.44, 7.18, 31.29], [0.01, 9.61, 31.31], [-2.41, 7.18, 31.29], [-2.41, 4.76, 29.72], [2.44, 4.76, 29.72], [2.15, 2.34, 28.05], [-4.83, 4.88, 28.1], [-2.12, 2.34, 28.05], [0.01, 4.63, 28.1], [0.01, 7.18, 27.24]], "largest_force_eV_per_A": 0.055}, "notes_on_the_results": {"warnings": ["In the slab of ErAuSn, the elements' potentials have shifted from the bulk's by amounts that differ by 0.41 eV, and their mean places its edges.", "Alone, the slab of ErAuSn has states deep in its gap, as a face that isn't fully reconstructed does. Its bare levels, the dipole and the work may therefore be far from a real surface's, and so may the line-up where the crystals hardly bond.", "r²SCAN all but closes ErAuSn's gap, so its edges are less sure.", "The joined cell has next to no gap in r²SCAN, so the offsets depend on how the states there are filled."]}, "run_times": ["structure search with the learned potential PET-MAD and D3 (66 atoms): 115 s on 16 vCPUs (AMD EPYC).", "r²SCAN+rVV10 potentials and edges of a bulk crystal in our DFT code, 2 runs (2 to 3 atoms): 4 to 11 s each on 16 vCPUs (AMD EPYC).", "HSE06 band edges of a bulk crystal in our DFT code (2 atoms): 5 s on 16 vCPUs (AMD EPYC).", "HSE06 band edges of a bulk crystal in our DFT code (3 atoms): 78 s on 16 vCPUs (Intel Xeon).", "r²SCAN+rVV10 relaxation of a slab in our DFT code, 3 runs (24 to 66 atoms): 10 to 213 s each on 16 vCPUs (AMD EPYC, Intel Xeon).", "r²SCAN+rVV10 single point of a slab in our DFT code, 3 runs (24 to 66 atoms): 8 to 285 s each on 16 vCPUs (AMD EPYC, Intel Xeon)."]}